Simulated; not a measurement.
{"material": "P-3m1 CaMg₂As₂(0001) on Fm-3m Li₂O(111)", "family": "junctions of semiconductors and insulators", "design": {"substrate": "Li2O", "film": "CaMg2As2", "fit": 1}, "method": "One abrupt interface between two stoichiometric slabs in vacuum, at 0 K, with the film strained to the substrate. Indices are on the axes of each space group's standard setting. Each crystal was relaxed beforehand in r²SCAN+rVV10 in VASP. The learned potential PET-MAD ranked its faces and endings, and with D3 chose the arrangement, and but for magnetic metals and some other magnets set the film's thinning and inner displacements and each slab's far face, which DFT holds as they are. r²SCAN+rVV10 in our DFT code (PAW, 480 eV, dipole correction) relaxed up to 6 Å on each side of the interface, and the same atoms of each slab alone, for up to three pairs of endings. The values are those of the pair with the highest work of separation less the cost of its two cuts, which is the potential's less what the bare slabs gain in DFT. Band edges are those of the unstrained bulk crystals in HSE06, plus any spin–orbit shift from r²SCAN in VASP, lined up by the atoms' potentials in each slab's middle, and followed to the interface along any field there.", "check_against_measurements": {"summary": "The valence offsets were compared with published measurements on 103 pairs, whatever face was measured, and the conduction offsets on 40, many of them derived from measured gaps. They were 0.91 and 0.93 eV off (root mean square). Half of the valence offsets were within 0.38 eV, but 19 missed by over 1 eV, and the worst by 3.9 eV. Sorted afterwards, those with a face that is said to be made neutral by a partly filled plane, or with a warning of a field, did no better than predicting no change, and those with a gap of over 6 eV were about 1.2 eV off. The work and the dipole are unchecked. About a fifth of the library was added after this comparison: most of its magnets, ordered alloys and semimetals, every crystal of over 24 atoms, and those with Pr, Nd or a noble gas.", "properties": {"valence offset": {"bar": "missed, with a mean error in a change of 0.92 eV, against a bar of 0.35 and 1.76 for predicting no change", "least_change_taken_as_resolved": "0.95 eV"}, "conduction offset": {"bar": "missed, with a mean error in a change of 0.70 eV, against a bar of 0.35 and 1.42 for predicting no change", "least_change_taken_as_resolved": "0.95 eV"}}}, "known_limit": "Our DFT code often warns that a k-mesh, which is shifted off Γ, lacks the crystal's symmetry. For 107 bulk crystals with that warning, the HSE06 gaps were within 0.1 eV of VASP's. Its effect on the slabs is untested.", "warnings": ["Nothing tests how far the two crystals would react in time, or whether this interface could be grown. Other faces, endings or oxygen contents can give very different values."], "substrate": {"formula": "Li2O", "space_group": "Fm-3m", "lattice_lengths_A": [4.565, 4.565, 4.565], "face": "(111)", "cells_in_the_ending": 1, "outer_planes_before_relaxing": "Li, O at 0.7 Å, Li at 1.3 Å, Li at 2.6 Å", "on_the_relaxed_bare_face": "each element's outermost atom lies at a depth of 0.0 Å for Li and 0.6 Å for O", "hse06_gap_eV": 6.67, "r2scan_rvv10_gap_without_spin_orbit_coupling_eV": 5.72, "spin_orbit_coupling_included": false, "bare_ionisation_energy_eV": 4.97, "bare_electron_affinity_eV": -1.69}, "film": {"formula": "CaMg2As2", "space_group": "P-3m1", "lattice_lengths_A": [4.335, 4.335, 7.099], "face": "(0001)", "cells_in_the_ending": 1, "outer_planes_before_relaxing": "Mg, As at 0.8 Å, Ca at 2.6 Å", "on_the_relaxed_bare_face": "each element's outermost atom lies at a depth of 0.0 Å for Mg, 0.7 Å for As and 2.5 Å for Ca", "note": "The lattice lengths are the unstrained crystal's, and the bare levels the strained film's.", "hse06_gap_eV": 1.84, "r2scan_rvv10_gap_without_spin_orbit_coupling_eV": 1.64, "spin_orbit_coupling_included": true, "bare_ionisation_energy_eV": 3.75, "bare_electron_affinity_eV": 1.91}, "fit": "4 cells of CaMg₂As₂(0001) on 7 of Li₂O(111), with [1-210] along [2-31], in 63.2 Å² and 207 atoms; the film is strained by −1.5% and −1.5% in the plane and +0.9% along its normal", "values": {"valence_offset_eV": 3.13, "conduction_offset_eV": -1.7, "work_of_separation_J_per_m2": 0.6, "shortest_distance_across_A": 2.11, "interface_dipole_eV": 1.91, "alignment": "straddling (type I), with the lower conduction edge in CaMg₂As₂ and the higher valence edge in CaMg₂As₂"}, "standard_errors": {}, "definitions": {"valence_offset_eV": "The film's valence edge less the substrate's.", "conduction_offset_eV": "The film's conduction edge less the substrate's.", "work_of_separation_J_per_m2": "The energy to part the interface into two relaxed slabs, with the film still strained.", "shortest_distance_across_A": "The shortest distance between an atom of the substrate and one of the film.", "interface_dipole_eV": "How far joining raises the film's levels against the substrate's, from where a common vacuum level puts them."}, "search": ["the learned potential PET-MAD, with D3's dispersion, relaxed 32 placings, and has a work of separation of 0.86 J/m² for this one", "Li₂O ends, before relaxing and in one cell of its face, in Li, O at 0.7 Å, Li at 1.3 Å, Li at 2.6 Å", "CaMg₂As₂ ends, before relaxing and in one cell of its face, in Mg, As at 0.8 Å, Ca at 2.6 Å"], "other_endings": [], "bonding": "shortest distance across 2.11 Å (Mg–O, the film's atom first); contacts within 1.17 times their covalent radii and 0.7 Å of both atoms' shortest: Mg–O 4.8 per nm² at 2.11 Å, Mg–Li 14.3 per nm² at 2.47–2.97 Å, As–Li 6.3 per nm² at 2.70–2.74 Å", "structure": {"cell_A": [[-1.614, 8.386, 0.0], [-6.455, -5.591, 0.0], [0.0, 0.0, 51.84]], "symbols": "Li O Li Li O Li Li O Li Li O Li Li O Li Li O Li Li O Li Li O Li Li O Li Li O Li Li O Li Li O Li Li O Li Li O Li Li O Li Li O Li Li O Li Li O Li Li O Li Li O Li Li O Li Li O Li Li O Li Li O Li Li O Li Li O Li Li O Li Li O Li Li O Li Li O Li Li O Li Li O Li Li O Li Li O Li Li O Li Li O Li Li O Li Li O Li Li O Li Li O Li Li O Li Li O Li Li O Li Li O Li Li O Li Li O Li Li O Li Li O Li Li O Li Mg As Ca As Mg Mg As Ca As Mg Mg As Ca As Mg Mg As Ca As Mg Mg As Ca As Mg Mg As Ca As Mg Mg As Ca As Mg Mg As Ca As Mg Mg As Ca As Mg Mg As Ca As Mg Mg As Ca As Mg Mg As Ca As Mg", "substrate_atoms": 147, "positions_from_the_learned_potential_A": [[-4.84, -0.93, 6.77], [-6.45, -0.0, 7.39], [-3.22, -1.86, 8.05], [-6.46, -0.0, 9.36], [-3.22, -1.86, 10.02], [-4.84, -0.93, 10.67], [-3.23, -1.86, 11.97], [-4.84, -0.93, 12.63], [-6.46, 0.0, 13.29], [-4.84, -0.93, 14.61], [-6.46, 0.0, 15.27], [-3.23, -1.86, 15.93], [-6.46, 0.0, 17.24], [-3.23, -1.86, 17.9], [-4.84, -0.93, 18.56], [-3.22, -1.86, 19.86], [-4.83, -0.98, 20.52], [-6.44, -0.01, 21.15], [-4.78, -1.03, 22.47], [-4.76, -2.75, 23.51], [-2.79, -1.67, 23.88], [-6.45, 1.86, 6.77], [-8.07, 2.79, 7.39], [-4.84, 0.93, 8.05], [-1.61, 8.38, 9.36], [-4.84, 0.93, 10.02], [-6.45, 1.86, 10.67], [-4.84, 0.93, 11.97], [-6.46, 1.86, 12.63], [-8.07, 2.8, 13.29], [-6.46, 1.86, 14.61], [-8.07, 2.8, 15.27], [-4.84, 0.93, 15.93], [-8.07, 2.8, 17.24], [-4.84, 0.93, 17.9], [-6.46, 1.86, 18.56], [-4.84, 0.93, 19.86], [-6.44, 1.89, 20.57], [-8.04, 2.81, 21.11], [-6.39, 1.8, 22.61], [-6.49, -0.04, 23.01], [-4.9, 0.49, 23.87], [-3.23, 1.86, 6.77], [-4.84, 2.79, 7.39], [-1.61, 0.93, 8.05], [-4.84, 2.79, 9.36], [-1.61, 0.93, 10.02], [-3.23, 1.86, 10.67], [-1.61, 0.93, 11.97], [-3.23, 1.86, 12.63], [-4.84, 2.8, 13.29], [-3.23, 1.86, 14.61], [-4.84, 2.8, 15.27], [-1.61, 0.93, 15.93], [-4.84, 2.8, 17.24], [-1.61, 0.93, 17.9], [-3.23, 1.86, 18.56], [-1.62, 0.93, 19.86], [-3.27, 1.88, 20.52], [-4.86, 2.82, 21.11], [-3.34, 1.87, 22.46], [-3.23, 0.0, 23.05], [-1.95, 1.2, 23.84], [-4.84, 4.66, 6.77], [-4.84, -2.8, 7.39], [-3.22, 3.73, 8.05], [-4.84, -2.8, 9.36], [-3.22, 3.73, 10.02], [-4.84, 4.66, 10.67], [-3.23, 3.73, 11.97], [-4.84, 4.66, 12.63], [-4.84, -2.8, 13.29], [-4.84, 4.66, 14.61], [-4.84, -2.8, 15.27], [-3.23, 3.73, 15.93], [-4.84, -2.8, 17.24], [-3.23, 3.73, 17.9], [-4.84, 4.66, 18.56], [-3.22, 3.74, 19.85], [-4.87, 4.65, 20.58], [-4.85, -2.83, 21.12], [-4.81, 4.74, 22.63], [-4.85, 2.69, 23.52], [-3.09, 3.76, 23.83], [-6.45, -3.73, 6.77], [-1.61, 2.79, 7.39], [-6.45, 3.73, 8.05], [-1.61, 2.79, 9.36], [-6.45, 3.73, 10.02], [-6.45, -3.73, 10.67], [-6.46, 3.73, 11.97], [-6.46, -3.73, 12.63], [-1.61, 2.8, 13.29], [-6.46, -3.73, 14.61], [-1.61, 2.8, 15.27], [-6.46, 3.73, 15.93], [-1.61, 2.8, 17.24], [-6.46, 3.73, 17.9], [-6.46, -3.73, 18.56], [-6.46, 3.73, 19.84], [-6.44, -3.75, 20.57], [-1.63, 2.79, 21.15], [-6.53, -3.72, 22.62], [-0.1, 0.06, 23.52], [-6.46, 3.73, 24.01], [-1.61, 4.66, 6.77], [-3.23, 5.59, 7.39], [-6.45, -1.86, 8.05], [-3.23, 5.59, 9.36], [-6.45, -1.86, 10.02], [-1.61, 4.66, 10.67], [-6.46, -1.86, 11.97], [-1.61, 4.66, 12.63], [-3.23, 5.59, 13.29], [-1.61, 4.66, 14.61], [-3.23, 5.59, 15.27], [-6.46, -1.86, 15.93], [-3.23, 5.59, 17.24], [-6.46, -1.86, 17.9], [-1.61, 4.66, 18.56], [-6.46, -1.86, 19.85], [-1.61, 4.66, 20.46], [-3.23, 5.61, 21.15], [-1.61, 4.66, 22.36], [-1.64, 2.85, 23.01], [-6.57, -1.76, 23.83], [-1.61, -0.93, 6.77], [-3.23, -0.0, 7.39], [-1.61, 6.52, 8.05], [-3.23, -0.0, 9.36], [-1.61, 6.52, 10.02], [-1.61, -0.93, 10.67], [-1.61, 6.52, 11.97], [-1.61, -0.93, 12.63], [-3.23, -0.0, 13.29], [-1.61, -0.93, 14.61], [-3.23, -0.0, 15.27], [-1.61, 6.52, 15.93], [-3.23, -0.0, 17.24], [-1.61, 6.52, 17.9], [-1.61, -0.93, 18.56], [-1.61, 6.51, 19.85], [-1.58, -0.9, 20.52], [-3.23, -0.0, 21.15], [-1.56, -0.84, 22.45], [-3.17, 5.59, 23.02], [-1.65, 6.39, 23.83], [-3.24, 6.53, 45.07], [-4.04, -2.32, 44.42], [-4.04, 4.2, 42.57], [-3.23, 6.53, 40.8], [-4.04, -2.32, 39.97], [-3.23, 6.53, 38.07], [-4.04, -2.32, 37.24], [-4.04, 4.2, 35.44], [-3.23, 6.53, 33.64], [-4.04, -2.32, 32.81], [-3.23, 6.53, 30.91], [-4.04, -2.31, 30.1], [-4.08, 4.21, 28.35], [-3.41, 6.47, 26.41], [-4.45, -2.44, 25.54], [-5.66, -0.46, 45.07], [-1.62, 4.67, 44.42], [-6.46, -2.78, 42.57], [-5.65, -0.46, 40.8], [-1.62, 4.67, 39.97], [-5.66, -0.46, 38.07], [-1.62, 4.67, 37.24], [-6.46, -2.79, 35.44], [-5.65, -0.46, 33.64], [-1.62, 4.67, 32.81], [-5.66, -0.46, 30.91], [-1.62, 4.66, 30.06], [-6.45, -2.83, 28.34], [-5.62, -0.28, 26.4], [-1.62, 4.67, 26.22], [-2.43, 2.34, 45.07], [-4.85, 1.87, 44.42], [-3.23, 0.01, 42.57], [-2.43, 2.34, 40.8], [-4.85, 1.87, 39.97], [-2.43, 2.34, 38.07], [-4.85, 1.87, 37.24], [-3.23, 0.01, 35.44], [-2.43, 2.34, 33.64], [-4.85, 1.87, 32.81], [-2.43, 2.34, 30.91], [-4.84, 1.86, 30.1], [-3.23, 0.01, 28.21], [-2.29, 2.22, 26.4], [-4.74, 2.28, 25.55], [-6.46, 3.73, 45.07], [-0.81, 0.47, 44.42], [-7.27, 1.41, 42.57], [-6.46, 3.73, 40.8], [-0.81, 0.47, 39.97], [-6.46, 3.73, 38.07], [-0.81, 0.47, 37.24], [-7.27, 1.4, 35.44], [-6.46, 3.73, 33.64], [-0.81, 0.47, 32.81], [-6.46, 3.73, 30.91], [-0.82, 0.47, 30.1], [-7.24, 1.44, 28.35], [-6.46, 3.73, 26.73], [-0.51, 0.18, 25.55]], "relaxed_positions_A": [[-4.84, -0.93, 6.77], [-6.45, -0.0, 7.39], [-3.22, -1.86, 8.05], [-6.46, -0.0, 9.36], [-3.22, -1.86, 10.02], [-4.84, -0.93, 10.67], [-3.23, -1.86, 11.97], [-4.84, -0.93, 12.63], [-6.46, 0.0, 13.29], [-4.84, -0.93, 14.61], [-6.46, 0.0, 15.27], [-3.23, -1.86, 15.93], [-6.46, 0.0, 17.24], [-3.23, -1.86, 17.9], [-4.84, -0.93, 18.56], [-3.22, -1.86, 19.88], [-4.83, -0.98, 20.53], [-6.44, 0.0, 21.18], [-4.79, -1.04, 22.5], [-4.76, -2.75, 23.56], [-2.8, -1.68, 23.92], [-6.45, 1.86, 6.77], [-8.07, 2.79, 7.39], [-4.84, 0.93, 8.05], [-1.61, 8.38, 9.36], [-4.84, 0.93, 10.02], [-6.45, 1.86, 10.67], [-4.84, 0.93, 11.97], [-6.46, 1.86, 12.63], [-8.07, 2.8, 13.29], [-6.46, 1.86, 14.61], [-8.07, 2.8, 15.27], [-4.84, 0.93, 15.93], [-8.07, 2.8, 17.24], [-4.84, 0.93, 17.9], [-6.46, 1.86, 18.56], [-4.84, 0.93, 19.88], [-6.45, 1.89, 20.58], [-8.03, 2.81, 21.16], [-6.42, 1.81, 22.7], [-6.49, -0.05, 23.04], [-4.9, 0.47, 23.92], [-3.23, 1.86, 6.77], [-4.84, 2.79, 7.39], [-1.61, 0.93, 8.05], [-4.84, 2.79, 9.36], [-1.61, 0.93, 10.02], [-3.23, 1.86, 10.67], [-1.61, 0.93, 11.97], [-3.23, 1.86, 12.63], [-4.84, 2.8, 13.29], [-3.23, 1.86, 14.61], [-4.84, 2.8, 15.27], [-1.61, 0.93, 15.93], [-4.84, 2.8, 17.24], [-1.61, 0.93, 17.9], [-3.23, 1.86, 18.56], [-1.62, 0.93, 19.88], [-3.27, 1.88, 20.53], [-4.88, 2.82, 21.16], [-3.35, 1.87, 22.5], [-3.23, -0.0, 23.08], [-1.98, 1.21, 23.91], [-4.84, 4.66, 6.77], [-4.84, -2.8, 7.39], [-3.22, 3.73, 8.05], [-4.84, -2.8, 9.36], [-3.22, 3.73, 10.02], [-4.84, 4.66, 10.67], [-3.23, 3.73, 11.97], [-4.84, 4.66, 12.63], [-4.84, -2.8, 13.29], [-4.84, 4.66, 14.61], [-4.84, -2.8, 15.27], [-3.23, 3.73, 15.93], [-4.84, -2.8, 17.24], [-3.23, 3.73, 17.9], [-4.84, 4.66, 18.56], [-3.22, 3.73, 19.88], [-4.87, 4.65, 20.58], [-4.85, -2.84, 21.16], [-4.81, 4.72, 22.7], [-4.85, 2.7, 23.55], [-3.08, 3.77, 23.91], [-6.45, -3.73, 6.77], [-1.61, 2.79, 7.39], [-6.45, 3.73, 8.05], [-1.61, 2.79, 9.36], [-6.45, 3.73, 10.02], [-6.45, -3.73, 10.67], [-6.46, 3.73, 11.97], [-6.46, -3.73, 12.63], [-1.61, 2.8, 13.29], [-6.46, -3.73, 14.61], [-1.61, 2.8, 15.27], [-6.46, 3.73, 15.93], [-1.61, 2.8, 17.24], [-6.46, 3.73, 17.9], [-6.46, -3.73, 18.56], [-6.46, 3.73, 19.86], [-6.43, -3.75, 20.58], [-1.62, 2.78, 21.18], [-6.52, -3.73, 22.69], [-0.09, 0.05, 23.56], [-6.46, 3.73, 24.09], [-1.61, 4.66, 6.77], [-3.23, 5.59, 7.39], [-6.45, -1.86, 8.05], [-3.23, 5.59, 9.36], [-6.45, -1.86, 10.02], [-1.61, 4.66, 10.67], [-6.46, -1.86, 11.97], [-1.61, 4.66, 12.63], [-3.23, 5.59, 13.29], [-1.61, 4.66, 14.61], [-3.23, 5.59, 15.27], [-6.46, -1.86, 15.93], [-3.23, 5.59, 17.24], [-6.46, -1.86, 17.9], [-1.61, 4.66, 18.56], [-6.46, -1.86, 19.88], [-1.61, 4.66, 20.46], [-3.24, 5.6, 21.18], [-1.61, 4.66, 22.39], [-1.64, 2.85, 23.04], [-6.57, -1.75, 23.91], [-1.61, -0.93, 6.77], [-3.23, -0.0, 7.39], [-1.61, 6.52, 8.05], [-3.23, -0.0, 9.36], [-1.61, 6.52, 10.02], [-1.61, -0.93, 10.67], [-1.61, 6.52, 11.97], [-1.61, -0.93, 12.63], [-3.23, 0.0, 13.29], [-1.61, -0.93, 14.61], [-3.23, 0.0, 15.27], [-1.61, 6.52, 15.93], [-3.23, 0.0, 17.24], [-1.61, 6.52, 17.9], [-1.61, -0.93, 18.56], [-1.61, 6.52, 19.88], [-1.58, -0.9, 20.53], [-3.23, 0.0, 21.19], [-1.55, -0.83, 22.5], [-3.17, 5.59, 23.04], [-1.65, 6.38, 23.91], [-3.23, 6.52, 45.19], [-4.04, -2.33, 44.53], [-4.04, 4.2, 42.69], [-3.23, 6.52, 40.92], [-4.04, -2.33, 40.09], [-3.23, 6.52, 38.18], [-4.04, -2.33, 37.35], [-4.04, 4.19, 35.56], [-3.23, 6.52, 33.76], [-4.04, -2.33, 32.93], [-3.23, 6.52, 31.02], [-4.04, -2.32, 30.2], [-4.09, 4.2, 28.44], [-3.41, 6.45, 26.46], [-4.43, -2.43, 25.62], [-5.65, -0.47, 45.19], [-1.62, 4.66, 44.53], [-6.46, -2.79, 42.69], [-5.65, -0.47, 40.92], [-1.62, 4.66, 40.09], [-5.65, -0.47, 38.18], [-1.62, 4.66, 37.35], [-6.46, -2.8, 35.56], [-5.65, -0.47, 33.76], [-1.62, 4.66, 32.93], [-5.65, -0.47, 31.02], [-1.62, 4.66, 30.15], [-6.44, -2.85, 28.44], [-5.62, -0.27, 26.46], [-1.61, 4.66, 26.34], [-2.43, 2.33, 45.19], [-4.84, 1.86, 44.53], [-3.23, 0.0, 42.69], [-2.42, 2.33, 40.92], [-4.84, 1.86, 40.09], [-2.42, 2.33, 38.18], [-4.84, 1.86, 37.35], [-3.23, -0.0, 35.56], [-2.42, 2.33, 33.76], [-4.84, 1.86, 32.93], [-2.42, 2.33, 31.02], [-4.83, 1.86, 30.2], [-3.23, -0.0, 28.28], [-2.27, 2.21, 26.45], [-4.73, 2.26, 25.62], [-6.46, 3.73, 45.19], [-0.81, 0.47, 44.53], [-7.26, 1.4, 42.69], [-6.46, 3.73, 40.92], [-0.81, 0.47, 40.09], [-6.46, 3.73, 38.18], [-0.81, 0.47, 37.35], [-7.26, 1.4, 35.56], [-6.46, 3.73, 33.76], [-0.81, 0.47, 32.93], [-6.46, 3.73, 31.02], [-0.82, 0.46, 30.2], [-7.23, 1.44, 28.44], [-6.45, 3.73, 26.79], [-0.52, 0.18, 25.62]], "largest_force_eV_per_A": 0.066}, "run_times": ["structure search with the learned potential PET-MAD and D3 (207 atoms): 317 s on 16 vCPUs (AMD EPYC).", "r²SCAN+rVV10 potentials and edges of a bulk crystal in our DFT code, 2 runs (3 to 5 atoms): 4 to 8 s each on 16 vCPUs (AMD EPYC).", "HSE06 band edges of a bulk crystal in our DFT code, 2 runs (3 to 5 atoms): 4 to 8 s each on 16 vCPUs (AMD EPYC).", "r²SCAN+rVV10 relaxation of a slab in our DFT code, 3 runs (60 to 207 atoms): 27 to 1,988 s each on 16 vCPUs (AMD EPYC, Intel Xeon).", "r²SCAN+rVV10 single point of a slab in our DFT code, 3 runs (60 to 207 atoms): 44 to 407 s each on 16 vCPUs (AMD EPYC)."]}